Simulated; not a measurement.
{"material": "Im-3m W(110) on Pm-3m SrTiO₃(110)", "family": "metals on semiconductors and insulators", "design": {"substrate": "SrTiO3", "film": "W", "fit": 1}, "method": "One abrupt interface between two stoichiometric slabs in vacuum, at 0 K, with the film strained to the substrate. Indices are on the axes of each space group's standard setting. Each crystal was relaxed beforehand in r²SCAN+rVV10 in VASP. The learned potential PET-MAD ranked its faces and endings, and with D3 chose the arrangement, and but for magnetic metals and some other magnets set the film's thinning and inner displacements and each slab's far face, which DFT holds as they are. r²SCAN+rVV10 in our DFT code (PAW, 480 eV, dipole correction) relaxed up to 6 Å on each side of the interface, and the same atoms of each slab alone, for up to three pairs of endings. The values are those of the pair with the highest work of separation less the cost of its two cuts, which is the potential's less what the bare slabs gain in DFT. Band edges are those of the unstrained bulk crystals in HSE06, plus any spin–orbit shift from r²SCAN in VASP, lined up by the atoms' potentials in each slab's middle, and followed to the interface along any field there.", "check_against_measurements": {"summary": "The barriers were compared with published measurements on 249 pairs, whatever face was measured and with a pair's two barriers related by its measured gap, and were 0.45 eV off for electrons and 0.53 for holes (root mean square), with the largest misses on wide gaps. Their differences between two substrates under one metal beat predicting none, though for electrons only narrowly without the gaps of over 5 eV, but those between two metals on one substrate didn't: they were 0.44 eV off against 0.38, though 70% of those measured at 0.2 eV or more had the right sign. The works were compared with those of 62 pairs, mostly from liquid drops on ceramics or glass and then raised by 28% (the median by which the solid metals' calculated surface energies exceed their liquids' measured surface tensions), and were 0.76 J/m² too high on average, most of all on nitrides, SiC and diamond, and their differences were worse than predicting none (1.04 against 0.54 J/m²). The dipole is unchecked. Where two metals' barriers were calculated to differ by 0.65 eV or more, the measured difference was typically a third of that, so a ranking of metals is the calculation's, and may not hold in real contacts. The 25 electron barriers that were calculated at 0.6 eV or less, with 1.5 eV or more for holes, were 0.5 eV too low on average. About a fifth of the library was added after this comparison: most of its magnets, ordered alloys and semimetals, every crystal of over 24 atoms, and those with Pr, Nd or a noble gas. Eleven electron barriers with those metals, seven of them Cr's, were then 0.77 eV off, or 0.43 without Cr on BN, which was 2.2 eV too low. Three more were stopped unfinished.", "properties": {"electron barrier": {"bar": "missed, with an error in a change of substrate of 0.63 eV, against a bar of 0.40 and 1.31 for predicting no change", "least_change_taken_as_resolved": "0.65 eV"}, "hole barrier": {"bar": "missed, with an error in a change of substrate of 0.80 eV, against a bar of 0.40 and 1.71 for predicting no change", "least_change_taken_as_resolved": "0.8 eV"}}, "failed": {"a barrier's change between two metals on one substrate": "an error of 0.44 eV, against a bar of 0.40 and 0.38 for predicting no change", "work of separation": "an error in a change of 1.04 J/m², against a bar of 0.45 and 0.54 for predicting no change"}}, "warnings": ["Nothing tests how far the two crystals would react in time, or whether this interface could be grown. Other faces, endings or oxygen contents can give very different values."], "caution": "Some of these results are doubtful; see the notes after them.", "substrate": {"formula": "SrTiO3", "space_group": "Pm-3m", "lattice_lengths_A": [3.902, 3.902, 3.902], "face": "(110)", "cells_in_the_ending": 1, "outer_planes_before_relaxing": "O, SrTiO at 1.4 Å, O₂ at 2.8 Å (the cut goes through a plane of O₂, and leaves it partly filled, with O)", "on_the_relaxed_bare_face": "each element's outermost atom lies at a depth of 0.0 Å for O, 1.0 Å for Ti and 1.0 Å for Sr", "hse06_gap_eV": 3.34, "r2scan_rvv10_gap_without_spin_orbit_coupling_eV": 2.27, "spin_orbit_coupling_included": true, "bare_ionisation_energy_eV": 7.17, "bare_electron_affinity_eV": 3.83}, "film": {"formula": "W", "space_group": "Im-3m", "lattice_lengths_A": [3.159, 3.159, 3.159], "face": "(110)", "cells_in_the_ending": 1, "outer_planes_before_relaxing": "W, W at 2.2 Å", "note": "The lattice lengths are the unstrained crystal's, and the bare levels the strained film's.", "bare_work_function_eV": 4.95}, "fit": "6 cells of W(110) on 2 of SrTiO₃(110), with [1-1-1] along [1-10], in 43.1 Å² and 106 atoms; the film is strained by +0.9% and +0.9% in the plane and −0.5% along its normal", "values": {"electron_barrier_eV": 0.14, "hole_barrier_eV": 3.2, "work_of_separation_J_per_m2": 2.0, "shortest_distance_across_A": 2.02, "interface_dipole_eV": 0.98}, "standard_errors": {"electron_barrier_eV": 0.2, "hole_barrier_eV": 0.2, "interface_dipole_eV": 0.2}, "definitions": {"electron_barrier_eV": "The substrate's conduction edge less the Fermi level.", "hole_barrier_eV": "The Fermi level less the substrate's valence edge.", "work_of_separation_J_per_m2": "The energy to part the interface into two relaxed slabs, with the film still strained.", "shortest_distance_across_A": "The shortest distance between an atom of the substrate and one of the film.", "interface_dipole_eV": "How far joining raises the film's levels against the substrate's, from where a common vacuum level puts them.", "standard_errors": "Rough allowances for tied endings, a field in a slab, charge in r²SCAN's bands or a semimetal's gap on the k-mesh. They aren't statistical, and leave out the method's own error."}, "search": ["the learned potential PET-MAD, with D3's dispersion, relaxed 32 placings, and has a work of separation of 2.09 J/m² for this one", "SrTiO₃ ends, before relaxing and in one cell of its face, in O, SrTiO at 1.4 Å, O₂ at 2.8 Å (the cut goes through a plane of O₂, and leaves it partly filled, with O)"], "other_endings": [], "bonding": "shortest distance across 2.02 Å (W–O, the film's atom first); contacts within 1.17 times their covalent radii and 0.7 Å of both atoms' shortest: W–O 13.9 per nm² at 2.02–2.35 Å, W–Ti 2.3 per nm² at 3.22 Å, W–Sr 2.3 per nm² at 3.50 Å", "structure": {"cell_A": [[0.0, 5.518, 0.0], [-7.804, 0.0, 0.0], [0.0, 0.0, 44.8]], "symbols": "O Sr Ti O O O Sr Ti O O O Sr Ti O O O Sr Ti O O O Sr Ti O O O Sr Ti O O O Sr Ti O O O Sr Ti O O O Sr Ti O O O Sr Ti O O O Sr Ti O O O Sr Ti O O O Sr Ti O O O Sr Ti O O W W W W W W W W W W W W W W W W W W W W W W W W W W W W W W W W W W W W", "substrate_atoms": 70, "positions_from_the_learned_potential_A": [[-1.95, 4.44, 6.71], [-3.9, 0.07, 7.79], [-1.95, 3.03, 7.74], [-3.9, 2.6, 7.62], [-1.95, 1.2, 9.03], [-1.95, 3.96, 9.29], [-3.9, 2.79, 10.56], [-1.95, 0.07, 10.52], [-3.9, 5.5, 10.52], [-1.95, 4.14, 11.91], [-1.95, 1.38, 11.91], [-3.9, 0.0, 13.29], [-1.95, 2.76, 13.29], [-3.9, 2.76, 13.29], [-1.95, 1.38, 14.67], [-1.95, 4.14, 14.67], [-3.9, 2.76, 16.05], [-1.95, 0.0, 16.05], [-3.9, 0.0, 16.05], [-1.95, 4.14, 17.43], [-1.95, 1.38, 17.43], [-3.9, 0.0, 18.81], [-1.95, 2.76, 18.81], [-3.9, 2.76, 18.81], [-2.0, 1.43, 20.27], [-1.95, 4.18, 20.19], [-3.92, 2.74, 21.55], [-1.94, 5.5, 21.54], [-3.9, 5.48, 21.64], [-1.77, 4.08, 22.93], [-1.95, 1.31, 23.14], [-3.94, 5.44, 24.17], [-1.94, 2.76, 24.34], [-3.89, 2.9, 24.18], [-1.86, 4.46, 25.66], [-5.85, 4.44, 6.71], [-7.8, 0.07, 7.79], [-5.85, 3.03, 7.74], [-7.8, 2.6, 7.62], [-5.85, 1.2, 9.03], [-5.85, 3.96, 9.29], [-7.8, 2.79, 10.56], [-5.85, 0.07, 10.52], [-7.8, 5.5, 10.52], [-5.85, 4.14, 11.91], [-5.85, 1.38, 11.91], [0.0, 0.0, 13.29], [-5.85, 2.76, 13.29], [0.0, 2.76, 13.29], [-5.85, 1.38, 14.67], [-5.85, 4.14, 14.67], [0.0, 2.76, 16.05], [-5.85, 0.0, 16.05], [0.0, 0.0, 16.05], [-5.85, 4.14, 17.43], [-5.85, 1.38, 17.43], [0.0, 0.0, 18.81], [-5.85, 2.76, 18.81], [0.0, 2.76, 18.81], [-5.81, 1.43, 20.26], [-5.86, 4.19, 20.18], [-7.78, 2.75, 21.48], [-5.86, 5.48, 21.57], [-0.0, 0.11, 21.51], [-6.01, 4.07, 22.89], [-5.88, 1.33, 23.14], [-0.01, 0.01, 24.07], [-5.79, 2.76, 24.44], [-0.01, 2.47, 24.84], [-6.11, 4.47, 25.51], [-1.2, 1.24, 38.09], [-7.7, 2.16, 35.96], [-1.2, 1.24, 33.74], [-7.71, 2.17, 31.51], [-1.21, 1.25, 29.28], [-7.67, 2.05, 26.89], [-3.8, 2.16, 38.09], [-2.5, 3.08, 35.96], [-3.81, 2.16, 33.74], [-2.5, 3.09, 31.52], [-3.8, 2.16, 29.35], [-2.48, 3.11, 27.11], [-6.4, 3.08, 38.09], [-5.1, 4.0, 35.96], [-6.41, 3.08, 33.74], [-5.11, 4.01, 31.53], [-6.42, 3.07, 29.29], [-5.07, 3.95, 27.18], [-1.2, 4.0, 38.09], [-7.7, 4.92, 35.96], [-1.2, 4.0, 33.74], [-7.7, 4.92, 31.52], [-1.18, 3.98, 29.26], [-7.61, 4.99, 27.12], [-3.8, 4.92, 38.09], [-2.5, 0.32, 35.96], [-3.81, 4.92, 33.74], [-2.49, 0.32, 31.52], [-3.78, 4.92, 29.32], [-2.5, 0.4, 27.12], [-6.4, 0.32, 38.09], [-5.1, 1.24, 35.96], [-6.41, 0.32, 33.74], [-5.11, 1.24, 31.53], [-6.41, 0.33, 29.29], [-5.04, 1.32, 27.17]], "relaxed_positions_A": [[-1.95, 4.44, 6.71], [-3.9, 0.07, 7.79], [-1.95, 3.03, 7.74], [-3.9, 2.6, 7.62], [-1.95, 1.2, 9.03], [-1.95, 3.96, 9.29], [-3.9, 2.79, 10.56], [-1.95, 0.07, 10.52], [-3.9, 5.5, 10.52], [-1.95, 4.14, 11.91], [-1.95, 1.38, 11.91], [-3.9, 0.0, 13.29], [-1.95, 2.76, 13.29], [-3.9, 2.76, 13.29], [-1.95, 1.38, 14.67], [-1.95, 4.14, 14.67], [-3.9, 2.76, 16.05], [-1.95, 0.0, 16.05], [-3.9, 0.0, 16.05], [-1.95, 4.14, 17.43], [-1.95, 1.38, 17.43], [-3.9, 0.0, 18.81], [-1.95, 2.76, 18.81], [-3.9, 2.76, 18.81], [-2.0, 1.43, 20.27], [-1.94, 4.17, 20.19], [-3.93, 2.75, 21.56], [-1.94, 5.5, 21.53], [-3.89, 5.46, 21.65], [-1.76, 4.08, 22.96], [-1.94, 1.32, 23.15], [-3.93, 5.46, 24.18], [-1.91, 2.76, 24.32], [-3.88, 2.91, 24.22], [-1.72, 4.5, 25.75], [-5.85, 4.44, 6.71], [-7.8, 0.07, 7.79], [-5.85, 3.03, 7.74], [-7.8, 2.6, 7.62], [-5.85, 1.2, 9.03], [-5.85, 3.96, 9.29], [-7.8, 2.79, 10.56], [-5.85, 0.07, 10.52], [-7.8, 5.5, 10.52], [-5.85, 4.14, 11.91], [-5.85, 1.38, 11.91], [0.0, 0.0, 13.29], [-5.85, 2.76, 13.29], [0.0, 2.76, 13.29], [-5.85, 1.38, 14.67], [-5.85, 4.14, 14.67], [0.0, 2.76, 16.05], [-5.85, 0.0, 16.05], [0.0, 0.0, 16.05], [-5.85, 4.14, 17.43], [-5.85, 1.38, 17.43], [0.0, 0.0, 18.81], [-5.85, 2.76, 18.81], [0.0, 2.76, 18.81], [-5.8, 1.43, 20.27], [-5.86, 4.18, 20.17], [-7.77, 2.75, 21.48], [-5.86, 5.5, 21.56], [-0.0, 0.1, 21.51], [-6.01, 4.06, 22.91], [-5.86, 1.32, 23.13], [0.01, 0.0, 24.07], [-5.79, 2.77, 24.43], [-0.01, 2.49, 24.82], [-6.13, 4.43, 25.52], [-1.18, 1.25, 38.1], [-7.68, 2.17, 35.97], [-1.19, 1.24, 33.75], [-7.69, 2.16, 31.53], [-1.18, 1.24, 29.29], [-7.65, 2.06, 26.92], [-3.78, 2.17, 38.1], [-2.48, 3.09, 35.97], [-3.79, 2.16, 33.75], [-2.48, 3.08, 31.54], [-3.79, 2.16, 29.35], [-2.49, 3.06, 27.14], [-6.38, 3.08, 38.1], [-5.08, 4.0, 35.97], [-6.39, 3.08, 33.75], [-5.09, 4.01, 31.54], [-6.4, 3.09, 29.3], [-5.08, 3.96, 27.18], [-1.18, 4.0, 38.1], [-7.68, 4.92, 35.97], [-1.19, 4.0, 33.75], [-7.69, 4.92, 31.53], [-1.18, 3.99, 29.28], [-7.67, 4.95, 27.12], [-3.78, 4.92, 38.1], [-2.48, 0.33, 35.97], [-3.79, 4.92, 33.75], [-2.48, 0.32, 31.54], [-3.77, 4.91, 29.34], [-2.51, 0.36, 27.16], [-6.38, 0.33, 38.1], [-5.08, 1.25, 35.97], [-6.39, 0.33, 33.75], [-5.09, 1.25, 31.54], [-6.39, 0.33, 29.3], [-5.06, 1.31, 27.2]], "largest_force_eV_per_A": 0.095}, "notes_on_the_results": {"known_limit": "Against measurements of liquid metals on crystals with a gap, this method's works of separation did worse than predicting no change. They are those of ideal, clean faces, and can be many times the measured ones, above all on diamond, SiC and nitrides. ", "warnings": ["SrTiO₃'s bare levels, and so the dipole, are those of its partly filled plane, and may be far from a real surface's. So may the line-up, where the crystals hardly bond.", "The Fermi level has reached r²SCAN's own conduction band, whose carriers hold it back, so the barriers are less sure. The edges are read just behind the relaxed atoms."]}, "run_times": ["structure search with the learned potential PET-MAD and D3 (106 atoms): 188 s on 16 vCPUs (AMD EPYC).", "r²SCAN+rVV10 potentials and edges of a bulk crystal in our DFT code (5 atoms): 4 s on 16 vCPUs (AMD EPYC).", "HSE06 band edges of a bulk crystal in our DFT code (5 atoms): 5 s on 16 vCPUs (Intel Xeon).", "r²SCAN+rVV10 relaxation of a slab in our DFT code, 3 runs (36 to 106 atoms): 54 to 619 s each on 16 vCPUs (AMD EPYC).", "r²SCAN+rVV10 single point of a slab in our DFT code, 3 runs (36 to 106 atoms): 51 to 382 s each on 16 vCPUs (AMD EPYC, Intel Xeon)."]}